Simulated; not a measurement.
{"series": "The size of a vacancy of Si in crystals with a gap, at the charge 0", "what_changes": "the host", "about": "These values are gathered from the members' own records, and the series may have further members that aren't given here. A pair of members is compared in the methods that have both. The methods disagree on it if two put it in opposite orders, each by more than any stated margin, and it's otherwise too close to tell if one is within that margin. Signs are counted likewise. A percentage is null where the mean size is within the margin. Agreement between methods doesn't show that they're right.", "quantities": [{"quantity": "the relaxation volume, in Å³", "methods_and_checks": ["Plane-wave PAW DFT, from supercells' stresses, with each method on its own lattice. Against measurements, and as a share of their mean size, HSE06 missed the volumes of 12 dopants in Si, Ge, GaAs and diamond by 20% on average, the pressure shifts of 16 levels in Si, Ge, GaAs and InP by 19%, and the traceless dipoles of 6 defects in Si and diamond by 26%, with every clear sign right. Most of those levels' shifts are largely the band's own. No other host was checked, and so no oxide or nitride."], "members": [{"member": "3C-SiC", "HSE06": 3.7, "DD-r²SCAN": 3.6, "r²SCAN": 3.4}, {"member": "4H-SiC", "HSE06": 3.6, "DD-r²SCAN": 3.6, "r²SCAN": 3.3}, {"member": "SiGe ordered as zinc blende", "HSE06": -18.1, "DD-r²SCAN": -16.1, "r²SCAN": -15.7}, {"member": "orthorhombic Si2N2O", "HSE06": -10.2, "DD-r²SCAN": -10.7, "r²SCAN": -10.8}, {"member": "silicon", "HSE06": -23.4, "DD-r²SCAN": -21.1, "r²SCAN": -20.3}, {"member": "zircon-type HfSiO4", "note": "The search met a lower arrangement of the same atoms, as another defect or with the host rebuilt, so this one is only metastable.", "HSE06": 4.6, "DD-r²SCAN": 4.0, "HSEsol": 3.5}, {"member": "zircon-type ZrSiO4", "note": "The search met a lower arrangement of the same atoms, as another defect or with the host rebuilt, so this one is only metastable. The search had doubts of its own about this state, such as a rearranged host or a poor fit to a point charge.", "HSE06": 5.1, "DD-r²SCAN": 4.4, "HSEsol": 3.9}, {"member": "α-quartz", "note": "This volume probably depends on the supercell."}, {"member": "β-Si3N4", "HSE06": -1.5, "DD-r²SCAN": -1.5, "r²SCAN": -1.3}]}]}